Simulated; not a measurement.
{"property": "energy of slip along a plane", "host": "Ni3Si", "host_structure": "L1₂", "slip": "slip by 1/2[1 -1 0] on (1 1 1)", "series": ["The slip by 1/2[1 -1 0] on (1 1 1) in L1₂ crystals", "Slip in L1₂ Ni3Si"], "definition": "It's the generalised stacking-fault energy: the excess over the perfect crystal, for each unit of area, as the crystal above a plane slips on that below. Its highest value is the unstable fault energy, and isn't a dislocation's Peierls barrier. On the straight path the atoms and the cell relax only along the normal. On the free path they also relax sideways, at right angles to the vector. No atom relaxes along the vector, and the plane keeps its smallest cell, so a lower route may exist. Where the plane has unlike gaps between its layers of atoms, the curve is for one of them, which the structure shows.", "method": "r²SCAN, with plane waves and PAW, in a leaning periodic cell of 44 atoms with no vacuum, and one slip plane in its 22 Å. The learned potential PET-MAD mapped 99 shifts, up to 0.9 Å to either side of the straight path. Its lowest route gave the free path's starts. The plane waves faded out smoothly about a cutoff of 480 eV, with Gaussian smearing of 0.2 eV, and energies are taken to zero width. It was relaxed on 7×7×2 k-points, and its energy is on 12×12×2. The DFT code's search for lower electronic states ran on each final structure, on the coarser mesh, and included magnetic ones. PBEsol, RPBE and LDA repeated the highest points and the end as single points on r²SCAN's structures, at 360, 360 and 360 eV. The structures were scaled by 0.999 for PBEsol, 1.020 for RPBE and 0.990 for LDA, which brings the pure host to that functional's own volume. There is no spin–orbit coupling, and no vibration or temperature. Neighbours are listed out to 2.99 Å, or to 1.22 times the nearest one's distance if that is more.", "known_errors": "The energy of slip hasn't been checked against measurements. Cells half as long again moved six curves' tops by 0.3% on average. A search on a wider grid, with about four times the points, found no lower unbroken path for any of 20 curves drawn at random.", "doubts": ["Some of these results are doubtful; see the notes after them."], "geometry_r2SCAN": {"vector_in_the_printed_cells_ang": [-1.225, 2.121, 0.0], "its_length_ang": 2.45, "gap_between_the_atomic_planes_ang": 2.0}, "straight_path": {"highest_energy_mJ_per_m2": {"r2SCAN": 1089, "PBEsol": 1073, "RPBE": 899, "LDA": 1111}, "agreement": "The methods agree on the sign. They span 212, or 20% of their mean size.", "its_share_of_the_vector": 0.58, "steepest_slope_r2SCAN_GPa": 12.22, "curve_r2SCAN": {"share_of_the_vector": [0.1, 0.2, 0.3, 0.4, 0.5, 0.58, 0.6, 0.7, 0.8, 0.9, 1.0], "energy_mJ_per_m2": [107, 361, 656, 908, 1056, 1089, 1086, 1017, 881, 742, 682], "restoring_stress_GPa": [8.21, 11.8, 11.45, 8.12, 3.31, -0.34, -1.17, -4.58, -6.18, -4.65, 0.0], "expansion_along_the_normal_ang": [0.02, 0.07, 0.12, 0.17, 0.19, 0.18, 0.18, 0.15, 0.11, 0.07, 0.06], "largest_moment_muB": [0.0, 0.0, 0.0, 0.0, 0.0, 0.0, 0.0, 0.0, 0.18, 0.24, 0.26], "shortest_distance_across_the_plane_ang": ["Ni–Si 2.33", "Ni–Si 2.28", "Si–Ni 2.25", "Si–Ni 2.25", "Si–Ni 2.26", "Si–Ni 2.27", "Ni–Si 2.27", "Si–Ni 2.29", "Si–Ni 2.32", "Si–Ni 2.39", "Ni–Ni 2.44"]}, "at_the_highest_point_r2SCAN": {"on_the_coarser_mesh_mJ_per_m2": 1088, "nearest_inequivalent_atoms": [{"element": "Si", "height_ang": -1.07, "neighbours_ang": "1 Ni at 2.271, 1 Ni at 2.372, 1 Ni at 2.383, 1 Ni at 2.388, 4 Ni at 2.451, 2 Ni at 2.459, 1 Si at 2.938", "bader_charge_e": 0.5}, {"element": "Ni", "height_ang": -1.0, "neighbours_ang": "1 Ni at 2.323, 1 Si at 2.413, 3 Ni at 2.449, 2 Si at 2.451, 3 Ni at 2.453, 1 Ni at 2.814, 1 Ni at 2.883", "bader_charge_e": -0.14}, {"element": "Ni", "height_ang": -1.0, "neighbours_ang": "1 Ni at 2.323, 1 Si at 2.414, 1 Ni at 2.436, 5 Ni at 2.452, 2 Si at 2.451, 1 Ni at 2.812", "bader_charge_e": -0.13}, {"element": "Ni", "height_ang": -0.86, "neighbours_ang": "1 Si at 2.271, 4 Ni at 2.453, 2 Si at 2.459, 1 Si at 2.522, 1 Ni at 2.545, 1 Ni at 2.557, 1 Ni at 2.610, 1 Ni at 2.883", "bader_charge_e": -0.21}, {"element": "Ni", "height_ang": 1.07, "neighbours_ang": "1 Si at 2.271, 4 Ni at 2.453, 2 Si at 2.459, 1 Si at 2.522, 1 Ni at 2.545, 1 Ni at 2.557, 1 Ni at 2.610, 1 Ni at 2.883", "bader_charge_e": -0.21}, {"element": "Ni", "height_ang": 1.21, "neighbours_ang": "1 Ni at 2.323, 1 Si at 2.413, 3 Ni at 2.449, 2 Si at 2.451, 3 Ni at 2.453, 1 Ni at 2.814, 1 Ni at 2.883", "bader_charge_e": -0.14}], "cell_ang": [[4.899, 0.0, 0.0], [2.45, 4.243, 0.0], [1.739, -0.184, 22.185]], "atoms_ang": ["Ni 3.674 3.536 0.971", "Ni 4.899 1.414 0.971", "Ni 6.124 3.536 0.972", "Si 2.450 1.414 0.970", "Ni 3.674 0.707 2.971", "Ni 2.450 2.829 2.972", "Ni 1.225 0.707 2.970", "Si 4.899 2.829 2.976", "Ni 6.124 2.121 4.975", "Ni 2.450 0.000 4.971", "Ni 3.674 2.121 4.975", "Si 4.899 0.000 4.960", "Ni 3.674 3.536 6.958", "Ni 4.899 1.414 6.979", "Ni 6.124 3.536 6.965", "Si 2.450 1.414 7.006", "Ni 3.674 0.707 9.095", "Ni 2.450 2.829 8.961", "Ni 1.225 0.707 8.962", "Si 4.899 2.829 8.883", "Ni 5.414 3.352 11.032", "Ni 1.739 1.230 11.166", "Ni 2.964 3.352 11.165", "Si 4.189 1.230 11.244", "Ni 5.414 0.523 13.169", "Ni 4.189 2.645 13.148", "Ni 2.964 0.523 13.162", "Si 6.638 2.645 13.121", "Ni 2.964 1.938 15.152", "Ni 6.638 4.059 15.156", "Ni 5.414 1.938 15.152", "Si 4.189 4.059 15.167", "Ni 5.414 3.352 17.156", "Ni 6.638 1.230 17.155", "Ni 7.863 3.352 17.157", "Si 4.189 1.230 17.151", "Ni 5.414 0.523 19.155", "Ni 4.189 2.645 19.156", "Ni 2.964 0.523 19.155", "Si 6.638 2.645 19.157", "Ni 2.964 1.938 21.156", "Ni 6.638 4.059 21.156", "Ni 5.414 1.938 21.156", "Si 4.189 4.059 21.156"]}}, "free_path": {"highest_energy_mJ_per_m2": {"r2SCAN": 926, "PBEsol": 916, "RPBE": 781, "LDA": 956}, "agreement": "The methods agree on the sign. They span 175, or 20% of their mean size.", "its_share_of_the_vector": 0.7, "curve_r2SCAN": {"share_of_the_vector": [0.1, 0.2, 0.3, 0.4, 0.5, 0.6, 0.7, 0.8, 0.9, 1.0], "energy_mJ_per_m2": [97.5, 273, 414, 514, 652, 833, 926, 853, 662, 545], "restoring_stress_GPa": [6.92, 6.61, 4.16, 3.68, 7.03, 6.62, 0.48, -6.33, -8.25, 0.0], "expansion_along_the_normal_ang": [0.02, 0.05, 0.06, 0.06, 0.06, 0.1, 0.12, 0.11, 0.07, 0.04], "move_to_the_side_ang": [-0.05, -0.18, -0.34, -0.49, -0.54, -0.46, -0.29, -0.11, 0.06, 0.16], "largest_moment_muB": [0.0, 0.0, 0.0, 0.0, 0.0, 0.14, 0.18, 0.18, 0.14, 0.0], "shortest_distance_across_the_plane_ang": ["Si–Ni 2.36", "Ni–Si 2.35", "Ni–Si 2.36", "Ni–Si 2.39", "Si–Ni 2.39", "Si–Ni 2.36", "Si–Ni 2.33", "Ni–Si 2.30", "Ni–Si 2.30", "Ni–Si 2.39"]}, "at_the_highest_point_r2SCAN": {"on_the_coarser_mesh_mJ_per_m2": 931, "nearest_inequivalent_atoms": [{"element": "Si", "height_ang": -1.05, "neighbours_ang": "1 Ni at 2.329, 1 Ni at 2.379, 2 Ni at 2.407, 1 Ni at 2.416, 1 Ni at 2.427, 2 Ni at 2.451, 2 Ni at 2.484, 1 Si at 2.673", "bader_charge_e": 0.47, "moment_muB": -0.01}, {"element": "Ni", "height_ang": -0.99, "neighbours_ang": "1 Ni at 2.384, 1 Si at 2.402, 1 Ni at 2.415, 1 Ni at 2.424, 2 Si at 2.451, 2 Ni at 2.457, 1 Ni at 2.476, 1 Ni at 2.489, 1 Ni at 2.554, 1 Ni at 2.962", "bader_charge_e": -0.14, "moment_muB": 0.18}, {"element": "Ni", "height_ang": -0.98, "neighbours_ang": "1 Ni at 2.384, 1 Si at 2.416, 1 Ni at 2.424, 1 Si at 2.425, 3 Ni at 2.452, 1 Ni at 2.457, 1 Ni at 2.476, 1 Si at 2.485, 1 Ni at 2.514, 1 Ni at 2.919", "bader_charge_e": -0.13, "moment_muB": 0.15}, {"element": "Ni", "height_ang": -0.89, "neighbours_ang": "1 Si at 2.329, 1 Ni at 2.415, 1 Si at 2.427, 1 Ni at 2.437, 2 Ni at 2.452, 1 Ni at 2.479, 1 Si at 2.483, 1 Ni at 2.489, 1 Si at 2.520, 1 Ni at 2.552, 1 Ni at 2.918, 1 Ni at 2.961", "bader_charge_e": -0.2, "moment_muB": 0.06}, {"element": "Ni", "height_ang": 1.05, "neighbours_ang": "1 Si at 2.329, 1 Ni at 2.414, 1 Si at 2.426, 1 Ni at 2.437, 2 Ni at 2.452, 1 Ni at 2.479, 1 Si at 2.484, 1 Ni at 2.489, 1 Si at 2.520, 1 Ni at 2.552, 1 Ni at 2.919, 1 Ni at 2.962", "bader_charge_e": -0.2, "moment_muB": 0.06}, {"element": "Ni", "height_ang": 1.14, "neighbours_ang": "1 Ni at 2.384, 1 Si at 2.416, 1 Ni at 2.423, 1 Si at 2.425, 3 Ni at 2.452, 1 Ni at 2.457, 1 Ni at 2.476, 1 Si at 2.485, 1 Ni at 2.514, 1 Ni at 2.918", "bader_charge_e": -0.13, "moment_muB": 0.15}], "cell_ang": [[4.899, 0.0, 0.0], [2.45, 4.243, 0.0], [1.847, 0.218, 22.122]], "atoms_ang": ["Ni 3.648 3.521 0.939", "Ni 4.873 1.399 0.939", "Ni 6.098 3.520 0.941", "Si 2.425 1.400 0.938", "Ni 3.650 0.693 2.940", "Ni 2.425 2.814 2.941", "Ni 1.202 0.694 2.936", "Si 4.874 2.814 2.945", "Ni 6.097 2.106 4.942", "Ni 4.875 4.229 4.940", "Ni 3.645 2.105 4.944", "Si 7.329 4.232 4.929", "Ni 3.650 3.522 6.935", "Ni 4.870 1.397 6.940", "Ni 6.109 3.527 6.930", "Si 2.430 1.403 6.971", "Ni 3.718 0.732 9.031", "Ni 2.430 2.817 8.940", "Ni 1.231 0.711 8.933", "Si 4.914 2.837 8.867", "Ni 5.426 3.698 10.970", "Ni 1.815 1.614 11.060", "Ni 3.014 3.720 11.067", "Si 4.230 1.594 11.133", "Ni 5.493 0.909 13.065", "Ni 4.273 3.033 13.061", "Ni 3.035 0.904 13.071", "Si 6.714 3.028 13.030", "Ni 3.047 2.325 15.059", "Ni 4.270 0.202 15.060", "Ni 5.499 2.326 15.056", "Si 1.815 0.199 15.072", "Ni 5.495 3.738 17.061", "Ni 6.720 1.617 17.060", "Ni 7.943 3.737 17.064", "Si 4.270 1.617 17.055", "Ni 5.496 0.910 19.061", "Ni 4.271 3.032 19.061", "Ni 3.047 0.910 19.060", "Si 6.720 3.031 19.063", "Ni 3.046 2.324 21.061", "Ni 4.271 0.203 21.061", "Ni 5.496 2.324 21.061", "Si 1.821 0.203 21.061"]}}, "energy_at_the_straight_path's_end_mJ_per_m2": {"r2SCAN": 682, "PBEsol": 702, "RPBE": 613, "LDA": 739}, "perfect_crystal_r2SCAN": {"space_group": "Pm-3m (221)", "unstrained_cell_to_which_the_indices_refer": {"a_ang": 3.464, "b_ang": 3.464, "c_ang": 3.464, "alpha": 90.0, "beta": 90.0, "gamma": 90.0}, "bulk_modulus_at_fixed_shape_and_sites_GPa": 240, "atoms": [{"element": "Ni", "neighbours_ang": "8 Ni at 2.450, 4 Si at 2.450", "bader_charge_e": -0.16}, {"element": "Si", "neighbours_ang": "12 Ni at 2.450", "bader_charge_e": 0.48}]}, "notes_on_the_results": {"doubts": ["r²SCAN gave atoms moments of up to 0.26 μB, though the host isn't a magnet. It tends to overstate metals' magnetism."]}, "run_times": ["r²SCAN relaxation of the perfect crystal, in the DFT code (4 atoms): 31 s on 8 vCPUs (AMD EPYC).", "a search of paths of slip on the learned potential PET-MAD (24 atoms): 28 s on 16 vCPUs (Intel Xeon).", "r²SCAN single points of the perfect crystal, in the DFT code (44 atoms): 544 s on 8 vCPUs (AMD EPYC).", "r²SCAN relaxations and single points along a slip, in the DFT code, 22 runs (44 atoms): 306 to 1,713 s each on 16 vCPUs (AMD EPYC).", "PBEsol search for the perfect crystal's volume, in the DFT code (4 atoms): 7 s on 8 vCPUs (AMD EPYC).", "PBEsol single points on r²SCAN's structures, in the DFT code (44 atoms): 366 s on 16 vCPUs (AMD EPYC).", "RPBE search for the perfect crystal's volume, in the DFT code (4 atoms): 10 s on 8 vCPUs (AMD EPYC).", "RPBE single points on r²SCAN's structures, in the DFT code (44 atoms): 427 s on 16 vCPUs (AMD EPYC).", "LDA search for the perfect crystal's volume, in the DFT code (4 atoms): 8 s on 8 vCPUs (AMD EPYC).", "LDA single points on r²SCAN's structures, in the DFT code (44 atoms): 343 s on 16 vCPUs (AMD EPYC)."]}